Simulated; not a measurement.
{"material": "Pm-3n V₃Sb(110) on F-43m AlP(110)", "family": "metals on semiconductors and insulators", "design": {"substrate": "AlP", "film": "V3Sb", "fit": 1}, "method": "One abrupt interface between two stoichiometric slabs in vacuum, at 0 K, with the film strained to the substrate. Each crystal was relaxed beforehand in r²SCAN+rVV10 in VASP. The learned potential PET-MAD ranked its faces and endings, and with D3 chose the arrangement, and but for a ferromagnet set the film's thinning and inner displacements and each slab's far face, which DFT holds as they are. r²SCAN+rVV10 in our DFT code (PAW, 480 eV, dipole correction) relaxed up to 6 Å on each side of the interface, and the same atoms of each slab alone, for up to three pairs of endings. The values are those of the pair with the highest work of separation less what its two cuts cost in the potential. Band edges are those of the unstrained bulk crystals in HSE06, plus any spin–orbit shift from r²SCAN in VASP, lined up by the atoms' potentials in each slab's middle, and followed to the interface along any field there.", "check_against_measurements": {"summary": "The barriers were compared with published measurements on 249 pairs, whatever face was measured and with a pair's two barriers related by its measured gap, and were 0.45 eV off for electrons and 0.53 for holes (root mean square), with the largest misses on wide gaps. Their differences between two substrates under one metal beat predicting none, though for electrons only narrowly without the gaps of over 5 eV, but those between two metals on one substrate didn't: they were 0.44 eV off against 0.38, though 70% of those measured at 0.2 eV or more had the right sign. The works were compared with those of 62 pairs, mostly from liquid drops on ceramics or glass and then raised by 28% (the median by which the solid metals' calculated surface energies exceed their liquids' measured surface tensions), and were 0.76 J/m² too high on average, most of all on nitrides, SiC and diamond, and their differences were worse than predicting none (1.04 against 0.54 J/m²). The dipole is unchecked. Where two metals' barriers were calculated to differ by 0.65 eV or more, the measured difference was typically a third of that, so a ranking of metals is the calculation's, and may not hold in real contacts. The 25 electron barriers that were calculated at 0.6 eV or less, with 1.5 eV or more for holes, were 0.5 eV too low on average. About a fifth of the library was added after this comparison: most of its magnets, ordered alloys and semimetals, every crystal of over 24 atoms, and those with Pr, Nd or a noble gas. Eleven electron barriers with those metals, seven of them Cr's, were then 0.77 eV off, or 0.43 without Cr on BN, which was 2.2 eV too low. Three more were stopped unfinished.", "properties": {"electron barrier": {"bar": "missed, with an error in a change of substrate of 0.63 eV, against a bar of 0.40 and 1.31 for predicting no change", "least_change_taken_as_resolved": "0.65 eV"}, "hole barrier": {"bar": "missed, with an error in a change of substrate of 0.80 eV, against a bar of 0.40 and 1.71 for predicting no change", "least_change_taken_as_resolved": "0.8 eV"}}, "failed": {"a barrier's change between two metals on one substrate": "an error of 0.44 eV, against a bar of 0.40 and 0.38 for predicting no change", "work of separation": "an error in a change of 1.04 J/m², against a bar of 0.45 and 0.54 for predicting no change"}}, "warnings": ["Nothing tests whether the two crystals would react, or whether this interface could be grown. Other faces, endings or oxygen contents can give very different values."], "caution": "Some of these results are doubtful; see the notes after them.", "substrate": {"formula": "AlP", "space_group": "F-43m", "lattice_lengths_A": [5.464, 5.464, 5.464], "face": "(110)", "cells_in_the_ending": 1, "outer_planes_before_relaxing": "AlP, AlP at 1.9 Å", "hse06_gap_eV": 2.27, "spin_orbit_coupling_included": false, "bare_ionisation_energy_eV": 6.29, "bare_electron_affinity_eV": 4.02}, "film": {"formula": "V3Sb", "space_group": "Pm-3n", "lattice_lengths_A": [4.899, 4.899, 4.899], "face": "(110)", "cells_in_the_ending": 1, "outer_planes_before_relaxing": "V₂, V₂ at 0.9 Å, V₂ at 1.7 Å, Sb₂ at 2.6 Å", "bare_work_function_eV": 3.84}, "fit": "2 cells of V₃Sb(110) on 3 of AlP(110), with [1-10] along [1-1-2], in 63.3 Å² and 124 atoms; the film is strained by −3.4% and −3.4% in the plane and +2.9% along its normal", "values": {"electron_barrier_eV": 0.57, "hole_barrier_eV": 1.7, "work_of_separation_J_per_m2": 3.65, "shortest_distance_across_A": 2.34, "interface_dipole_eV": -0.75}, "standard_errors": {}, "definitions": {"electron_barrier_eV": "The substrate's conduction edge less the Fermi level.", "hole_barrier_eV": "The Fermi level less the substrate's valence edge.", "work_of_separation_J_per_m2": "The energy to part the interface into two relaxed slabs, with the film still strained.", "shortest_distance_across_A": "The shortest distance between an atom of the substrate and one of the film.", "interface_dipole_eV": "How far joining raises the film's levels against the substrate's, from where a common vacuum level puts them."}, "search": ["the learned potential PET-MAD, with D3's dispersion, relaxed 32 placings of 3 pairs of endings, and has a work of separation of 3.95 J/m² for this one", "AlP ends, before relaxing and in one cell of its face, in AlP, AlP at 1.9 Å", "V₃Sb ends, before relaxing and in one cell of its face, in V₂, V₂ at 0.9 Å, V₂ at 1.7 Å, Sb₂ at 2.6 Å"], "other_endings": [], "bonding": "shortest distance across 2.34 Å (V–P, the film's atom first); contacts within 1.17 times their covalent radii and 0.7 Å of both atoms' shortest: V–P 25.3 per nm² at 2.34–3.01 Å, V–Al 25.3 per nm² at 2.49–2.82 Å", "structure": {"cell_A": [[3.863, 5.464, 0.0], [-7.727, 5.464, 0.0], [0.0, 0.0, 46.08]], "symbols": "Al P Al P Al P Al P Al P Al P Al P Al P Al P Al P Al P Al P Al P Al P Al P Al P Al P Al P Al P Al P Al P Al P Al P Al P Al P Al P Al P Al P Al P Al P Sb Sb V V V V V V Sb Sb V V V V V V Sb Sb V V V V V V Sb Sb V V V V V V Sb Sb V V V V V V Sb Sb V V V V V V Sb Sb V V V V V V Sb Sb V V V V V V", "substrate_atoms": 60, "positions_from_the_learned_potential_A": [[-1.94, 7.79, 7.72], [-3.87, 6.69, 7.11], [-3.86, 5.47, 9.13], [-1.93, 9.56, 9.23], [-1.93, 8.18, 11.16], [-3.86, 6.81, 11.12], [-3.86, 5.46, 13.07], [-5.8, 4.1, 13.07], [-1.93, 8.2, 15.0], [-3.86, 6.83, 15.0], [-3.86, 5.46, 16.93], [-5.8, 4.1, 16.93], [-1.93, 8.2, 18.87], [-3.86, 6.83, 18.87], [-3.86, 5.48, 20.85], [-5.81, 4.14, 20.86], [-1.88, 8.22, 22.8], [-3.76, 6.77, 22.95], [-4.76, 7.43, 25.02], [-1.03, 8.78, 25.07], [-5.8, 7.79, 7.72], [-0.0, 1.22, 7.11], [-0.0, 0.0, 9.13], [1.93, 4.1, 9.23], [-5.79, 8.18, 11.16], [0.0, 1.34, 11.12], [0.0, 0.0, 13.07], [1.93, 4.1, 13.07], [1.93, 2.73, 15.0], [0.0, 1.37, 15.0], [0.0, 0.0, 16.93], [1.93, 4.1, 16.93], [1.93, 2.73, 18.87], [-0.0, 1.37, 18.87], [0.0, 0.01, 20.78], [1.96, 4.1, 20.75], [-5.77, 8.12, 22.56], [0.02, 1.34, 22.74], [-0.95, 0.78, 24.86], [1.92, 4.17, 24.43], [-1.94, 2.33, 7.72], [-0.0, 6.69, 7.11], [-0.0, 5.47, 9.13], [-1.93, 4.1, 9.23], [-1.93, 2.72, 11.16], [0.0, 6.81, 11.12], [-0.0, 5.46, 13.07], [-1.93, 4.1, 13.07], [-1.93, 2.73, 15.0], [0.0, 6.83, 15.0], [-0.0, 5.46, 16.93], [-1.93, 4.1, 16.93], [-1.93, 2.73, 18.87], [0.0, 6.83, 18.87], [-0.04, 5.33, 20.62], [-1.95, 4.07, 20.89], [-1.94, 2.75, 22.94], [-0.0, 6.99, 22.16], [0.24, 6.35, 24.27], [-1.15, 4.62, 25.22], [-0.95, 8.8, 38.97], [-4.85, 7.39, 38.97], [-3.34, 9.52, 37.98], [-2.46, 6.67, 37.99], [-4.83, 5.36, 37.1], [-6.76, 6.73, 37.1], [-4.34, 8.11, 36.35], [-1.46, 8.08, 36.34], [-2.9, 6.05, 35.36], [-2.9, 10.14, 35.36], [-5.31, 6.74, 34.45], [-4.35, 3.99, 34.45], [-2.9, 8.1, 33.61], [-4.83, 9.46, 33.61], [-6.29, 5.35, 32.76], [-3.37, 5.38, 32.76], [-0.97, 8.78, 31.83], [-4.83, 7.41, 31.83], [-3.38, 9.47, 30.94], [-2.42, 6.72, 30.92], [-4.82, 5.37, 30.09], [-6.76, 6.74, 30.09], [-4.34, 8.08, 29.24], [-1.45, 8.1, 29.23], [-2.92, 6.03, 28.3], [-2.89, 10.17, 28.38], [-5.33, 6.7, 27.34], [-4.37, 4.01, 27.36], [-2.84, 8.14, 26.67], [-4.75, 9.52, 26.57], [-6.29, 5.27, 25.74], [-3.39, 5.31, 25.58], [2.92, 6.07, 38.97], [-0.98, 4.66, 38.97], [0.53, 6.79, 37.98], [1.4, 3.94, 37.99], [-0.97, 2.63, 37.1], [-2.9, 4.0, 37.1], [-0.47, 5.38, 36.35], [2.4, 5.35, 36.34], [0.97, 3.32, 35.36], [0.96, 7.41, 35.36], [-1.44, 4.01, 34.45], [-0.49, 1.26, 34.45], [0.96, 5.36, 33.61], [-0.97, 6.73, 33.61], [-2.42, 2.62, 32.76], [0.49, 2.65, 32.76], [2.9, 6.05, 31.83], [-0.97, 4.68, 31.83], [0.49, 6.74, 30.91], [1.44, 3.99, 30.92], [-0.97, 2.63, 30.06], [-2.9, 3.99, 30.07], [-0.49, 5.35, 29.23], [2.41, 5.38, 29.22], [0.99, 3.3, 28.3], [0.96, 7.39, 28.29], [-1.45, 3.98, 27.45], [-0.47, 1.27, 27.31], [0.93, 5.32, 26.52], [-1.0, 6.72, 26.54], [-2.54, 2.72, 25.68], [0.47, 2.79, 25.64]], "relaxed_positions_A": [[-1.94, 7.79, 7.72], [-3.87, 6.69, 7.11], [-3.86, 5.47, 9.13], [-1.93, 9.56, 9.23], [-1.93, 8.18, 11.16], [-3.86, 6.81, 11.12], [-3.86, 5.46, 13.07], [-5.8, 4.1, 13.07], [-1.93, 8.2, 15.0], [-3.86, 6.83, 15.0], [-3.86, 5.46, 16.93], [-5.8, 4.1, 16.93], [-1.93, 8.2, 18.87], [-3.86, 6.83, 18.87], [-3.87, 5.49, 20.87], [-5.83, 4.13, 20.86], [-1.9, 8.23, 22.83], [-3.79, 6.78, 22.96], [-4.75, 7.44, 25.07], [-1.0, 8.79, 25.09], [-5.8, 7.79, 7.72], [-0.0, 1.22, 7.11], [-0.0, 0.0, 9.13], [1.93, 4.1, 9.23], [-5.79, 8.18, 11.16], [0.0, 1.34, 11.12], [0.0, 0.0, 13.07], [1.93, 4.1, 13.07], [1.93, 2.73, 15.0], [0.0, 1.37, 15.0], [0.0, 0.0, 16.93], [1.93, 4.1, 16.93], [1.93, 2.73, 18.87], [0.0, 1.37, 18.87], [-0.02, 0.01, 20.8], [1.94, 4.09, 20.76], [-5.81, 8.13, 22.61], [-0.03, 1.38, 22.73], [-0.89, 0.79, 24.91], [1.97, 4.18, 24.47], [-1.94, 2.33, 7.72], [-0.0, 6.69, 7.11], [-0.0, 5.47, 9.13], [-1.93, 4.1, 9.23], [-1.93, 2.72, 11.16], [0.0, 6.81, 11.12], [0.0, 5.46, 13.07], [-1.93, 4.1, 13.07], [-1.93, 2.73, 15.0], [0.0, 6.83, 15.0], [0.0, 5.46, 16.93], [-1.93, 4.1, 16.93], [-1.93, 2.73, 18.87], [0.0, 6.83, 18.87], [-0.06, 5.33, 20.65], [-1.98, 4.06, 20.88], [-1.98, 2.76, 22.94], [-0.04, 6.99, 22.2], [0.29, 6.36, 24.31], [-1.1, 4.64, 25.27], [-0.91, 8.82, 39.08], [-4.81, 7.41, 39.08], [-3.3, 9.54, 38.09], [-2.42, 6.69, 38.1], [-4.8, 5.39, 37.21], [-6.73, 6.75, 37.21], [-4.3, 8.14, 36.46], [-1.43, 8.1, 36.46], [-2.86, 6.07, 35.48], [-2.87, 10.16, 35.47], [-5.27, 6.76, 34.56], [-4.32, 4.01, 34.56], [-2.86, 8.12, 33.72], [-4.8, 9.48, 33.72], [-6.25, 5.37, 32.88], [-3.34, 5.4, 32.87], [-0.93, 8.8, 31.94], [-4.79, 7.43, 31.94], [-3.35, 9.48, 31.01], [-2.38, 6.75, 30.98], [-4.78, 5.39, 30.16], [-6.72, 6.76, 30.17], [-4.31, 8.1, 29.31], [-1.42, 8.12, 29.3], [-2.88, 6.05, 28.36], [-2.86, 10.19, 28.44], [-5.3, 6.72, 27.39], [-4.32, 4.04, 27.38], [-2.82, 8.16, 26.7], [-4.72, 9.51, 26.64], [-6.24, 5.28, 25.81], [-3.35, 5.31, 25.55], [2.95, 6.09, 39.08], [-0.95, 4.68, 39.08], [0.56, 6.81, 38.09], [1.44, 3.96, 38.1], [-0.93, 2.65, 37.21], [-2.86, 4.02, 37.21], [-0.44, 5.4, 36.46], [2.44, 5.37, 36.46], [1.0, 3.34, 35.48], [1.0, 7.43, 35.47], [-1.41, 4.03, 34.56], [-0.45, 1.28, 34.56], [1.0, 5.38, 33.72], [-0.93, 6.75, 33.72], [-2.39, 2.64, 32.88], [0.53, 2.67, 32.87], [2.93, 6.07, 31.94], [-0.93, 4.7, 31.94], [0.52, 6.76, 30.99], [1.49, 4.02, 31.0], [-0.94, 2.65, 30.15], [-2.86, 4.01, 30.14], [-0.45, 5.38, 29.3], [2.45, 5.4, 29.3], [1.02, 3.33, 28.38], [0.99, 7.42, 28.36], [-1.41, 4.0, 27.5], [-0.43, 1.3, 27.37], [0.98, 5.36, 26.57], [-0.95, 6.75, 26.6], [-2.49, 2.73, 25.71], [0.51, 2.81, 25.72]], "largest_force_eV_per_A": 0.071}, "notes_on_the_results": {"known_limit": "The crystals have begun to react or mix, which the values include, where atoms have lost at least half of their shortest bonds to their own crystal and are bonded to the other: 1 P of AlP (from Al to V). Against measurements of liquid metals on crystals with a gap, this method's works of separation did worse than predicting no change. They are those of ideal, clean faces, and can be many times the measured ones, above all on diamond, SiC and nitrides. Our DFT code often warns that a k-mesh, which is shifted off Γ, lacks the crystal's symmetry. For 107 bulk crystals with that warning, the HSE06 gaps were within 0.1 eV of VASP's. Its effect on the slabs is untested.", "warnings": ["The interface has rearranged, moving an atom of Al in AlP by 2.2 Å. The work includes that, and another search could end elsewhere."]}, "run_times": ["structure search with the learned potential PET-MAD and D3 (124 atoms): 308 s on 16 vCPUs (AMD EPYC).", "r²SCAN+rVV10 potentials and edges of a bulk crystal in our DFT code (2 atoms): 12 s on 16 vCPUs (AMD EPYC).", "HSE06 band edges of a bulk crystal in our DFT code (2 atoms): 4 s on 16 vCPUs (AMD EPYC).", "r²SCAN+rVV10 relaxation of a slab in our DFT code, 3 runs (60 to 124 atoms): 19 to 216 s each on 16 vCPUs (AMD EPYC, Intel Xeon).", "r²SCAN+rVV10 single point of a slab in our DFT code, 3 runs (60 to 124 atoms): 37 to 312 s each on 16 vCPUs (AMD EPYC)."]}